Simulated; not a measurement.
{"formula": "Y2Ti4O11", "space_group": "C2/c", "property": "phonon spectrum", "method": {"name": "harmonic phonons by finite displacements in r²SCAN", "program": "The DFT code for the forces and phonopy 4.13 for the interpolation, with our own scripts for the force constants and sums", "known_error": "In our tests of r²SCAN on insulators without moments, the highest optical frequency at Γ, without any longitudinal shift, was typically 1.3% from the measured one (91 crystals) and the entropy at 298 K 1.2% (62), with nine in ten within about 6 and 4%, but one soft polar mode was 30% too low."}, "notes": ["The force constants are from frozen waves at 6 distinct wavevectors, on a superlattice that is at least 10 Å across. One 10.5 Å across wasn't run, since it might have passed our limits on one calculation's memory, time or number of runs.", "The LO–TO splitting is from Born charges and ε∞ found by perturbation theory with r²SCAN.", "The optical frequencies at Γ are without the shift of the longitudinal modes.", "The sums over the modes are given whether or not the crystal survives to each temperature, and leave out anharmonicity and thermal expansion.", "An instability between the calculated wavevectors could be missed, as could a weak one to a uniform strain.", "The Debye temperature is that of a Debye spectrum with the same mean frequency, and can lie far from the usual one, which rests on the sound waves.", "The dispersion's lines are in the reciprocal axes of the conventional cell, and run from Γ up to the wave that doubles the primitive cell. A point with * is interpolated, which is least sure for the lowest branches, and can make a real mode imaginary. At ζ = 0 the longitudinal modes have their shift for that direction. Only the lowest and the highest modes are listed, and … stands for the rest.", "Wavevectors q are in the reciprocal axes of the conventional cell.", "The remaining notes are on the crystal's structure and ground state.", "In a wide-gap oxide of Ti, V, Nb, Ta, Mo or W, the gap in r²SCAN is typically 0 to 15% below the measured edge of absorption, by our tests."], "values": {"has_imaginary_modes": false, "highest_frequency_cm-1": 851, "optical_frequencies_at_gamma_cm-1": [80, 93, 98, 99, 113, 121, 131, 137, 141, 144, 145, 155, 160, 169, 171, 171, 175, 183, 188, 190, 193, 196, 199, 204, 211, 217, 222, 225, 241, 242, 246, 249, 249, 250, 270, 287, 288, 303, 309, 310, 312, 315, 327, 329, 333, 341, 342, 344, 349, 356, 366, 369, 369, 383, 390, 390, 394, 414, 420, 426, 431, 451, 451, 455, 457, 458, 468, 472, 474, 475, 490, 491, 506, 512, 516, 517, 528, 529, 577, 588, 589, 590, 607, 622, 623, 626, 649, 670, 689, 704, 725, 733, 741, 746, 757, 784, 789, 823, 827], "highest_longitudinal_frequency_at_gamma_cm-1": 849, "frequencies_at_zone_boundary_cm-1": {"q = (0, 0, 1/2)": [53, 53, 59, 59, 91, 91, 102, 102, 131, 131, 135, 135, 139, 139, 156, 156, 164, 164, 174, 174, 183, 183, 195, 195, 199, 199, 209, 209, 222, 222, 233, 233, 249, 249, 253, 253, 262, 262, 298, 298, 302, 302, 321, 321, 323, 323, 330, 330, 338, 338, 350, 350, 365, 365, 374, 374, 390, 390, 404, 404, 421, 421, 440, 440, 449, 449, 455, 455, 468, 468, 473, 473, 487, 487, 512, 512, 514, 514, 523, 523, 577, 577, 598, 598, 605, 605, 628, 628, 652, 652, 699, 699, 722, 722, 742, 742, 760, 760, 793, 793, 825, 825], "q = (1, 0, 0)": [56, 81, 81, 89, 90, 91, 94, 100, 107, 127, 137, 139, 142, 149, 159, 162, 168, 171, 174, 175, 175, 182, 187, 190, 201, 209, 209, 209, 218, 227, 231, 234, 239, 243, 257, 262, 264, 264, 274, 281, 296, 302, 306, 306, 310, 317, 324, 340, 345, 351, 362, 363, 372, 373, 381, 383, 389, 395, 397, 405, 405, 412, 424, 424, 437, 444, 455, 456, 456, 461, 484, 486, 494, 494, 503, 505, 507, 518, 524, 542, 543, 555, 558, 588, 592, 603, 627, 639, 640, 658, 674, 693, 721, 724, 731, 740, 756, 760, 822, 827, 836, 842], "q = (1, 0, 1/2)": [78, 78, 86, 86, 87, 87, 110, 110, 114, 114, 132, 132, 143, 143, 157, 157, 160, 160, 171, 171, 181, 181, 189, 189, 204, 204, 215, 215, 217, 217, 228, 228, 253, 253, 258, 258, 268, 268, 282, 282, 298, 298, 306, 306, 312, 312, 341, 341, 344, 344, 368, 368, 374, 374, 379, 379, 390, 390, 399, 399, 415, 415, 432, 432, 438, 438, 458, 458, 460, 460, 476, 476, 487, 487, 508, 508, 513, 513, 535, 535, 548, 548, 568, 568, 600, 600, 623, 623, 661, 661, 680, 680, 723, 723, 736, 736, 758, 758, 819, 819, 844, 844], "q = (1/2, 1/2, 0)": [88, 96, 99, 100, 107, 116, 117, 119, 126, 127, 132, 140, 154, 155, 156, 162, 170, 177, 182, 186, 191, 197, 204, 217, 222, 222, 225, 228, 231, 237, 241, 245, 250, 256, 261, 269, 270, 280, 282, 288, 294, 296, 303, 309, 318, 318, 321, 328, 329, 338, 347, 350, 352, 357, 364, 369, 386, 388, 390, 410, 414, 422, 424, 436, 437, 442, 448, 458, 459, 461, 475, 485, 487, 489, 496, 502, 511, 520, 521, 527, 545, 551, 584, 605, 608, 612, 618, 635, 635, 662, 697, 698, 710, 716, 722, 734, 766, 766, 790, 799, 822, 826], "q = (1/2, 1/2, 1/2)": [89, 97, 98, 104, 110, 113, 118, 122, 127, 131, 134, 135, 141, 150, 167, 167, 170, 175, 180, 183, 193, 198, 209, 212, 213, 221, 225, 226, 234, 238, 244, 245, 250, 257, 266, 266, 268, 278, 283, 294, 296, 298, 302, 305, 309, 311, 320, 336, 337, 339, 340, 341, 356, 360, 369, 372, 375, 386, 402, 408, 417, 419, 428, 429, 438, 439, 454, 455, 460, 463, 472, 479, 486, 488, 498, 506, 511, 521, 522, 530, 532, 563, 587, 593, 608, 610, 627, 636, 642, 652, 695, 700, 711, 714, 724, 737, 762, 768, 790, 799, 821, 827]}, "dispersion_cm-1": {"(ζ, 0, 0)": {"ζ = 0": [0, 0, 0, 80, 94, 98, 99, 113, 121, 131, 141, 143, 145, 155, 160, 161, 169, "…", 757, 789, 823, 827, 839], "ζ = 1/2*": [39, 44, 79, 83, 87, 91, 100, 111, 113, 124, 130, 142, 146, 155, 158, "…", 756, 811, 822, 833, 841], "ζ = 1": [56, 81, 81, 89, 90, 91, 94, 100, 107, 127, 137, 139, 142, 149, 159, "…", 760, 822, 827, 836, 842]}, "(0, ζ, 0)": {"ζ = 0": [0, 0, 0, 80, 93, 98, 100, 113, 121, 131, 137, 141, 144, 145, 155, 160, 171, "…", 784, 789, 801, 823, 838], "ζ = 1/2*": [90, 94, 96, 102, 106, 112, 116, 118, 130, 131, 133, 138, 151, 153, 160, "…", 775, 789, 798, 820, 826], "ζ = 1": [56, 81, 81, 89, 90, 91, 94, 100, 107, 127, 137, 139, 142, 149, 159, "…", 760, 822, 827, 836, 842]}, "(0, 0, ζ)": {"ζ = 0": [0, 0, 0, 80, 93, 98, 99, 113, 121, 131, 141, 141, 145, 145, 155, 160, 169, "…", 761, 789, 797, 823, 827], "ζ = 1/4*": [29, 29, 49, 79, 82, 91, 102, 117, 117, 133, 137, 140, 143, 148, 157, "…", 761, 790, 796, 823, 826], "ζ = 1/2": [53, 53, 59, 59, 91, 91, 102, 102, 131, 131, 135, 135, 139, 139, 156, 156, 164, 164, 174, 174, 183, 183, 195, 195, 199, 199, 209, 209, 222, 222, "…", 722, 722, 742, 742, 760, 760, 793, 793, 825, 825]}}, "density_of_states": {"bin_width_cm-1": 50, "percent_of_modes": [0, 4, 9, 10, 9, 8, 9, 8, 7, 8, 6, 4, 5, 3, 4, 3, 3]}, "mean_frequency_cm-1": 380, "mean_frequency_by_element_cm-1": {"Y": 165, "Ti": 326, "O": 439}, "debye_temperature_of_the_mean_frequency_K": 730, "widest_gap_cm-1": 0, "zero_point_energy_meV_per_atom": 70.7, "vibrational_free_energy_meV_per_atom": {"50 K": 71, "100 K": 69, "200 K": 62, "298 K": 47, "600 K": -33, "1000 K": -195}, "vibrational_entropy_J_per_K_mol_atoms": {"50 K": 0.8, "100 K": 3.8, "200 K": 11.1, "298 K": 17.7, "600 K": 32.4, "1000 K": 44.5}, "isochoric_heat_capacity_J_per_K_mol_atoms": {"50 K": 2.2, "100 K": 6.9, "200 K": 14.4, "298 K": 18.6, "600 K": 22.9, "1000 K": 24.2}, "isochoric_specific_heat_at_298_K_J_per_g_K": 0.579, "mean_on_site_force_constant_N_per_m": {"Y": 186, "Ti": 399, "O": 216}, "rms_displacement_along_one_axis_at_298_K_Å": {"Y": 0.074, "Ti": 0.068, "O": 0.081}, "rms_displacement_along_one_axis_at_0_K_Å": {"Y": 0.038, "Ti": 0.039, "O": 0.056}, "rms_displacement_by_axis_at_298_K_Å": {"Y": {"a": 0.08, "b": 0.073, "c": 0.072}, "Ti": {"a": 0.071, "b": 0.065, "c": 0.069}, "O": {"a": 0.087, "b": 0.079, "c": 0.078}}}, "structure": {"cell": {"a": 13.288, "b": 5.041, "c": 12.508, "beta": 109}, "sites": [["Y", "8f", 0.197, 0.0093, 0.095], ["Ti", "8f", 0.0308, 0.4486, 0.9027], ["Ti", "8f", 0.1134, 0.0583, 0.3104], ["O", "4e", 0, 0.3473, 0.25], ["O", "8f", 0.0467, 0.1384, 0.6664], ["O", "8f", 0.0698, 0.3452, 0.0568], ["O", "8f", 0.1398, 0.2682, 0.4442], ["O", "8f", 0.1621, 0.2381, 0.9018], ["O", "8f", 0.2223, 0.1817, 0.2762]], "relaxed_in": "r²SCAN", "starting_structure": "a guess, made by putting other elements into another crystal's structure, and relaxing or resizing it with learned potentials"}, "ground_state": {"method": "r²SCAN", "program": "dft", "energy_above_hull_meV_per_atom": 3, "magnetic_order": "none"}, "notes_on_the_results": {"notes": ["The zone's boundary is listed only where a wave doubles the cell. The softest mode there has 37% of its kinetic energy on Ti, 33% on Y and 30% on O.", "The spectrum has no gap wider than 6 cm⁻¹."]}, "run_times": {"this_property": ["r²SCAN single point, 233 runs: from 12 s (34 atoms, 40 k-points) to 46 s (68 atoms, 20 k-points) on 16 vCPUs (AMD EPYC), summing to 1.8 h.", "r²SCAN DFPT permittivity and Born charges with their ground state (34 atoms, 30 k-points, further k-points of its own for the field's response): 26 s on 16 vCPUs (AMD EPYC).", "phonopy, phonon spectrum and thermal properties from given force constants (34 atoms): 17 s on 4 vCPUs (AMD EPYC).", "phonopy, phonon density of states from given force constants (34 atoms): 7 s on 4 vCPUs (AMD EPYC).", "phonopy, phonon dispersion from given force constants (34 atoms): 3 s on 4 vCPUs (AMD EPYC).", "Together these used 29 vCPU-hours."]}}